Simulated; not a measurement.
{"material": "I4/mmm Y₂BiO₂(001) on Pnnm RuP₂(101)", "family": "metals on semiconductors and insulators", "design": {"substrate": "RuP2", "film": "Y2BiO2", "fit": 1}, "method": "One abrupt interface between two stoichiometric slabs in vacuum, at 0 K, with the film strained to the substrate. Indices are on the axes of each space group's standard setting. Each crystal was relaxed beforehand in r²SCAN+rVV10 in VASP. The learned potential PET-MAD ranked its faces and endings, and with D3 chose the arrangement, and but for magnetic metals and some other magnets set the film's thinning and inner displacements and each slab's far face, which DFT holds as they are. r²SCAN+rVV10 in our DFT code (PAW, 480 eV, dipole correction) relaxed up to 6 Å on each side of the interface, and the same atoms of each slab alone, for up to three pairs of endings. The values are those of the pair with the highest work of separation less the cost of its two cuts, which is the potential's less what the bare slabs gain in DFT. Band edges are those of the unstrained bulk crystals in HSE06, plus any spin–orbit shift from r²SCAN in VASP, lined up by the atoms' potentials in each slab's middle, and followed to the interface along any field there.", "check_against_measurements": {"summary": "The barriers were compared with published measurements on 249 pairs, whatever face was measured and with a pair's two barriers related by its measured gap, and were 0.45 eV off for electrons and 0.53 for holes (root mean square), with the largest misses on wide gaps. Their differences between two substrates under one metal beat predicting none, though for electrons only narrowly without the gaps of over 5 eV, but those between two metals on one substrate didn't: they were 0.44 eV off against 0.38, though 70% of those measured at 0.2 eV or more had the right sign. The works were compared with those of 62 pairs, mostly from liquid drops on ceramics or glass and then raised by 28% (the median by which the solid metals' calculated surface energies exceed their liquids' measured surface tensions), and were 0.76 J/m² too high on average, most of all on nitrides, SiC and diamond, and their differences were worse than predicting none (1.04 against 0.54 J/m²). The dipole is unchecked. Where two metals' barriers were calculated to differ by 0.65 eV or more, the measured difference was typically a third of that, so a ranking of metals is the calculation's, and may not hold in real contacts. The 25 electron barriers that were calculated at 0.6 eV or less, with 1.5 eV or more for holes, were 0.5 eV too low on average. About a fifth of the library was added after this comparison: most of its magnets, ordered alloys and semimetals, every crystal of over 24 atoms, and those with Pr, Nd or a noble gas. Eleven electron barriers with those metals, seven of them Cr's, were then 0.77 eV off, or 0.43 without Cr on BN, which was 2.2 eV too low. Three more were stopped unfinished.", "properties": {"electron barrier": {"bar": "missed, with an error in a change of substrate of 0.63 eV, against a bar of 0.40 and 1.31 for predicting no change", "least_change_taken_as_resolved": "0.65 eV"}, "hole barrier": {"bar": "missed, with an error in a change of substrate of 0.80 eV, against a bar of 0.40 and 1.71 for predicting no change", "least_change_taken_as_resolved": "0.8 eV"}}, "failed": {"a barrier's change between two metals on one substrate": "an error of 0.44 eV, against a bar of 0.40 and 0.38 for predicting no change", "work of separation": "an error in a change of 1.04 J/m², against a bar of 0.45 and 0.54 for predicting no change"}}, "warnings": ["Nothing tests how far the two crystals would react in time, or whether this interface could be grown. Other faces, endings or oxygen contents can give very different values."], "caution": "Some of these results are doubtful; see the notes after them.", "substrate": {"formula": "RuP2", "space_group": "Pnnm", "lattice_lengths_A": [5.105, 5.891, 2.889], "face": "(101)", "cells_in_the_ending": 1, "outer_planes_before_relaxing": "P₂, Ru₂ at 0.4 Å, P₂ at 0.8 Å, P₂ at 2.5 Å", "on_the_relaxed_bare_face": "each element's outermost atom lies at a depth of 0.0 Å for P and 0.4 Å for Ru", "hse06_gap_eV": 1.05, "r2scan_rvv10_gap_without_spin_orbit_coupling_eV": 0.61, "spin_orbit_coupling_included": true, "bare_ionisation_energy_eV": 5.53, "bare_electron_affinity_eV": 4.49}, "film": {"formula": "Y2BiO2", "space_group": "I4/mmm", "lattice_lengths_A": [3.855, 3.855, 13.401], "face": "(001)", "cells_in_the_ending": 1, "outer_planes_before_relaxing": "Y, O₂ at 1.1 Å, Y at 2.2 Å", "on_the_relaxed_bare_face": "each element's outermost atom lies at a depth of 0.0 Å for Y, 1.1 Å for O and 4.5 Å for Bi", "note": "The lattice lengths are the unstrained crystal's, and the bare levels the strained film's.", "bare_work_function_eV": 4.24}, "fit": "5 cells of Y₂BiO₂(001) on 2 of RuP₂(101), with [120] along [11-1], in 69.1 Å² and 158 atoms; the film is strained by −3.4% and −3.8% in the plane and +3.2% along its normal", "values": {"electron_barrier_eV": 0.45, "hole_barrier_eV": 0.6, "work_of_separation_J_per_m2": 3.28, "shortest_distance_across_A": 2.85, "interface_dipole_eV": -0.69}, "standard_errors": {}, "definitions": {"electron_barrier_eV": "The substrate's conduction edge less the Fermi level.", "hole_barrier_eV": "The Fermi level less the substrate's valence edge.", "work_of_separation_J_per_m2": "The energy to part the interface into two relaxed slabs, with the film still strained.", "shortest_distance_across_A": "The shortest distance between an atom of the substrate and one of the film.", "interface_dipole_eV": "How far joining raises the film's levels against the substrate's, from where a common vacuum level puts them."}, "search": ["the learned potential PET-MAD, with D3's dispersion, relaxed 32 placings of 2 pairs of endings, and has a work of separation of 3.39 J/m² for this one", "RuP₂ ends, before relaxing and in one cell of its face, in P₂, Ru₂ at 0.4 Å, P₂ at 0.8 Å, P₂ at 2.5 Å", "Y₂BiO₂ ends, before relaxing and in one cell of its face, in Y, O₂ at 1.1 Å, Y at 2.2 Å"], "other_endings": [], "bonding": "shortest distance across 2.85 Å (Y–Ru, the film's atom first); contacts within 1.17 times their covalent radii and 0.7 Å of both atoms' shortest: Y–Ru 10.1 per nm² at 2.85–3.70 Å, Y–P 18.8 per nm² at 2.87–3.35 Å", "structure": {"cell_A": [[5.865, 5.891, 0.0], [-5.865, 5.891, 0.0], [0.0, 0.0, 48.0]], "symbols": "P P Ru Ru P P P P Ru Ru P P P P Ru Ru P P P P Ru Ru P P P P Ru Ru P P P P Ru Ru P P P P Ru Ru P P P P Ru Ru P P P P Ru Ru P P P P Ru Ru P P P P Ru Ru P P P P Ru Ru P P P P Ru Ru P P P P Ru Ru P P P P Ru Ru P P P P Ru Ru P P P P Ru Ru P P P P Ru Ru P P Bi Y O O Y Bi Y O O Y Bi Y O O Y Bi Y O O Y Bi Y O O Y Bi Y O O Y Bi Y O O Y Bi Y O O Y Bi Y O O Y Bi Y O O Y", "substrate_atoms": 108, "positions_from_the_learned_potential_A": [[-1.04, 9.61, 6.69], [1.89, 5.12, 6.68], [-0.27, 5.83, 7.09], [2.66, 3.01, 7.09], [0.47, 2.19, 7.2], [-2.46, 6.65, 7.2], [3.39, 3.68, 9.09], [0.46, 5.16, 9.09], [-1.76, 5.9, 9.52], [1.17, 2.94, 9.52], [-1.02, 8.09, 9.89], [-3.95, 6.64, 9.89], [1.95, 3.69, 11.59], [4.88, 5.15, 11.59], [-3.19, 5.89, 11.99], [-0.26, 8.84, 11.99], [-2.47, 8.09, 12.4], [0.46, 0.74, 12.4], [0.53, 3.69, 14.1], [3.46, 5.15, 14.1], [-4.62, 5.89, 14.51], [-1.68, 8.84, 14.51], [1.97, 2.2, 14.92], [-0.96, 6.64, 14.92], [-0.89, 9.58, 16.61], [2.04, 5.15, 16.61], [-0.17, 5.89, 17.02], [2.76, 2.95, 17.02], [0.55, 2.2, 17.43], [-2.39, 6.64, 17.43], [3.55, 3.69, 19.13], [0.62, 5.15, 19.13], [-1.6, 5.89, 19.54], [1.34, 2.95, 19.54], [-0.88, 8.09, 19.94], [-3.81, 6.64, 19.94], [2.13, 3.69, 21.64], [5.06, 5.15, 21.64], [-3.02, 5.89, 22.05], [-0.09, 8.84, 22.05], [-2.3, 8.09, 22.46], [0.63, 0.74, 22.46], [0.67, 3.69, 24.14], [3.62, 5.15, 24.16], [-4.47, 5.9, 24.55], [-1.53, 8.84, 24.52], [2.12, 2.22, 24.97], [-0.82, 6.63, 24.88], [-0.86, 9.61, 26.91], [2.08, 5.1, 26.81], [5.78, 5.93, 27.1], [2.85, 2.91, 26.98], [0.66, 2.24, 27.43], [-2.22, 6.62, 27.37], [-1.04, 3.72, 6.69], [-3.98, 5.12, 6.68], [5.6, 5.83, 7.09], [2.66, 8.9, 7.09], [0.47, 8.08, 7.2], [3.4, 6.65, 7.2], [-2.48, 3.68, 9.09], [0.46, 11.05, 9.09], [4.11, 5.9, 9.52], [1.17, 8.83, 9.52], [-1.02, 2.2, 9.89], [1.91, 6.64, 9.89], [1.95, 9.58, 11.59], [-0.98, 5.15, 11.59], [2.67, 5.89, 11.99], [-0.26, 2.95, 11.99], [3.39, 8.09, 12.4], [0.46, 6.64, 12.4], [0.53, 9.58, 14.1], [-2.4, 5.15, 14.1], [1.25, 5.89, 14.51], [-1.68, 2.95, 14.51], [1.97, 8.09, 14.92], [4.9, 6.64, 14.92], [-0.89, 3.69, 16.61], [-3.83, 5.15, 16.61], [5.69, 5.89, 17.02], [2.76, 8.84, 17.02], [0.55, 8.09, 17.43], [3.48, 6.64, 17.43], [-2.32, 3.69, 19.13], [0.62, 11.04, 19.13], [4.27, 5.89, 19.54], [1.34, 8.84, 19.54], [-0.88, 2.2, 19.94], [2.06, 6.64, 19.94], [2.13, 9.58, 21.64], [-0.81, 5.15, 21.64], [2.85, 5.89, 22.05], [-0.09, 2.95, 22.05], [3.57, 8.09, 22.46], [0.63, 6.64, 22.46], [0.67, 9.59, 24.15], [-2.27, 5.13, 24.14], [1.42, 5.88, 24.5], [-1.53, 2.94, 24.54], [2.12, 8.1, 24.96], [5.06, 6.62, 25.04], [-0.86, 3.72, 26.83], [-3.78, 5.12, 26.95], [-0.08, 5.91, 26.85], [2.83, 8.81, 26.97], [0.65, 8.04, 27.35], [3.56, 6.65, 27.39], [5.72, 5.99, 41.32], [-1.31, 2.45, 38.85], [0.45, 1.86, 37.66], [3.97, 6.58, 37.66], [5.73, 5.99, 36.53], [-1.3, 2.45, 34.27], [5.73, 5.96, 32.02], [3.98, 6.54, 30.87], [0.43, 1.86, 30.94], [-1.3, 2.37, 29.67], [-2.49, 4.81, 41.32], [-3.66, 7.17, 38.85], [-1.89, 6.58, 37.66], [-4.24, 5.4, 37.66], [-2.48, 4.81, 36.53], [-3.65, 7.16, 34.27], [-2.46, 4.79, 31.99], [-4.23, 5.39, 30.86], [-1.9, 6.6, 30.91], [-3.69, 7.19, 29.74], [-1.32, 8.35, 41.32], [3.38, 4.81, 38.85], [-0.72, 10.11, 37.66], [2.8, 3.04, 37.66], [-1.31, 8.34, 36.53], [3.39, 4.81, 34.27], [-1.31, 8.38, 32.02], [2.79, 3.07, 30.85], [-0.71, 10.11, 30.8], [3.42, 4.8, 29.63], [2.2, 7.17, 41.32], [1.04, 9.52, 38.85], [2.8, 8.93, 37.66], [0.45, 7.76, 37.66], [2.21, 7.17, 36.53], [1.04, 9.52, 34.27], [2.22, 7.15, 31.99], [0.46, 7.78, 30.88], [2.82, 8.91, 30.84], [1.08, 9.54, 29.69], [1.03, 3.63, 41.32], [-0.14, 5.99, 38.85], [1.62, 5.4, 37.66], [-0.72, 4.22, 37.66], [1.03, 3.63, 36.53], [-0.13, 5.98, 34.27], [1.02, 3.67, 31.97], [-0.73, 4.22, 30.74], [1.63, 5.42, 30.76], [-0.17, 6.06, 29.71]], "relaxed_positions_A": [[-1.04, 9.61, 6.69], [1.89, 5.12, 6.68], [-0.27, 5.83, 7.09], [2.66, 3.01, 7.09], [0.47, 2.19, 7.2], [-2.46, 6.65, 7.2], [3.39, 3.68, 9.09], [0.46, 5.16, 9.09], [-1.76, 5.9, 9.52], [1.17, 2.94, 9.52], [-1.02, 8.09, 9.89], [-3.95, 6.64, 9.89], [1.95, 3.69, 11.59], [4.88, 5.15, 11.59], [-3.19, 5.89, 11.99], [-0.26, 8.84, 11.99], [-2.47, 8.09, 12.4], [0.46, 0.74, 12.4], [0.53, 3.69, 14.1], [3.46, 5.15, 14.1], [-4.62, 5.89, 14.51], [-1.68, 8.84, 14.51], [1.97, 2.2, 14.92], [-0.96, 6.64, 14.92], [-0.89, 9.58, 16.61], [2.04, 5.15, 16.61], [-0.17, 5.89, 17.02], [2.76, 2.95, 17.02], [0.55, 2.2, 17.43], [-2.39, 6.64, 17.43], [3.55, 3.69, 19.13], [0.62, 5.15, 19.13], [-1.6, 5.89, 19.54], [1.34, 2.95, 19.54], [-0.88, 8.09, 19.94], [-3.81, 6.64, 19.94], [2.13, 3.69, 21.64], [5.06, 5.15, 21.64], [-3.02, 5.89, 22.05], [-0.09, 8.84, 22.05], [-2.3, 8.09, 22.46], [0.63, 0.74, 22.46], [0.7, 3.68, 24.14], [3.63, 5.15, 24.15], [-4.45, 5.88, 24.58], [-1.51, 8.85, 24.56], [2.14, 2.19, 24.96], [-0.8, 6.66, 24.87], [-0.9, 9.6, 26.93], [2.02, 5.08, 26.8], [5.72, 5.95, 27.12], [2.8, 2.89, 27.04], [0.63, 2.21, 27.4], [-2.26, 6.6, 27.38], [-1.04, 3.72, 6.69], [-3.98, 5.12, 6.68], [5.6, 5.83, 7.09], [2.66, 8.9, 7.09], [0.47, 8.08, 7.2], [3.4, 6.65, 7.2], [-2.48, 3.68, 9.09], [0.46, 11.05, 9.09], [4.11, 5.9, 9.52], [1.17, 8.83, 9.52], [-1.02, 2.2, 9.89], [1.91, 6.64, 9.89], [1.95, 9.58, 11.59], [-0.98, 5.15, 11.59], [2.67, 5.89, 11.99], [-0.26, 2.95, 11.99], [3.39, 8.09, 12.4], [0.46, 6.64, 12.4], [0.53, 9.58, 14.1], [-2.4, 5.15, 14.1], [1.25, 5.89, 14.51], [-1.68, 2.95, 14.51], [1.97, 8.09, 14.92], [4.9, 6.64, 14.92], [-0.89, 3.69, 16.61], [-3.83, 5.15, 16.61], [5.69, 5.89, 17.02], [2.76, 8.84, 17.02], [0.55, 8.09, 17.43], [3.48, 6.64, 17.43], [-2.32, 3.69, 19.13], [0.62, 11.04, 19.13], [4.27, 5.89, 19.54], [1.34, 8.84, 19.54], [-0.88, 2.2, 19.94], [2.06, 6.64, 19.94], [2.13, 9.58, 21.64], [-0.81, 5.15, 21.64], [2.85, 5.89, 22.05], [-0.09, 2.95, 22.05], [3.57, 8.09, 22.46], [0.63, 6.64, 22.46], [0.69, 9.59, 24.15], [-2.25, 5.13, 24.14], [1.43, 5.87, 24.53], [-1.51, 2.95, 24.56], [2.14, 8.07, 24.9], [5.08, 6.63, 24.98], [-0.91, 3.7, 26.8], [-3.82, 5.11, 26.91], [-0.16, 5.9, 26.91], [2.76, 8.75, 26.99], [0.63, 8.03, 27.3], [3.55, 6.64, 27.31], [5.65, 6.09, 41.35], [-1.38, 2.55, 38.88], [0.38, 1.96, 37.68], [3.89, 6.68, 37.69], [5.65, 6.09, 36.56], [-1.38, 2.55, 34.29], [5.64, 6.07, 32.01], [3.9, 6.65, 30.82], [0.36, 1.95, 30.91], [-1.35, 2.49, 29.63], [-2.56, 4.91, 41.35], [-3.73, 7.27, 38.88], [-1.97, 6.68, 37.68], [-4.32, 5.5, 37.69], [-2.56, 4.91, 36.56], [-3.72, 7.26, 34.29], [-2.54, 4.87, 31.98], [-4.31, 5.48, 30.87], [-1.96, 6.68, 30.92], [-3.76, 7.26, 29.74], [-1.39, 8.45, 41.35], [3.31, 4.91, 38.88], [-0.8, 10.21, 37.68], [2.72, 3.14, 37.69], [-1.39, 8.44, 36.56], [3.31, 4.91, 34.29], [-1.38, 8.47, 32.01], [2.72, 3.14, 30.85], [-0.8, 10.21, 30.8], [3.33, 4.87, 29.62], [2.13, 7.27, 41.35], [0.96, 9.62, 38.88], [2.72, 9.03, 37.68], [0.38, 7.86, 37.69], [2.13, 7.27, 36.56], [0.97, 9.62, 34.29], [2.16, 7.27, 31.95], [0.39, 7.9, 30.85], [2.74, 9.03, 30.77], [0.97, 9.67, 29.64], [0.96, 3.73, 41.35], [-0.21, 6.09, 38.88], [1.55, 5.5, 37.68], [-0.8, 4.32, 37.69], [0.96, 3.73, 36.56], [-0.21, 6.08, 34.29], [0.96, 3.75, 31.97], [-0.79, 4.31, 30.76], [1.57, 5.5, 30.78], [-0.23, 6.15, 29.74]], "largest_force_eV_per_A": 0.064}, "notes_on_the_results": {"known_limit": "Against measurements of liquid metals on crystals with a gap, this method's works of separation did worse than predicting no change. They are those of ideal, clean faces, and can be many times the measured ones, above all on diamond, SiC and nitrides. ", "warnings": ["The slab of RuP₂ carries a field, by which its levels are put 0.18 eV lower at the interface than in its middle. The values are less sure for that.", "Alone, the slab of RuP₂ has states deep in its gap, as a face that isn't fully reconstructed does. Its bare levels, the dipole and the work may therefore be far from a real surface's, and so may the line-up where the crystals hardly bond."]}, "run_times": ["structure search with the learned potential PET-MAD and D3 (158 atoms): 212 s on 16 vCPUs (Intel Xeon).", "r²SCAN+rVV10 potentials and edges of a bulk crystal in our DFT code (6 atoms): 6 s on 16 vCPUs (AMD EPYC).", "HSE06 band edges of a bulk crystal in our DFT code (6 atoms): 5 s on 16 vCPUs (AMD EPYC).", "r²SCAN+rVV10 relaxation of a slab in our DFT code, 3 runs (50 to 158 atoms): 77 to 993 s each on 16 vCPUs (Intel Xeon).", "r²SCAN+rVV10 single point of a slab in our DFT code, 3 runs (50 to 158 atoms): 49 to 491 s each on 16 vCPUs (Intel Xeon)."]}